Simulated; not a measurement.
{"series": "Al clusters on graphene", "what_changes": "the number of atoms", "about": "These values are gathered from the members' own records, and the series may have further members that aren't given here. A pair of members is compared in the methods that have both. The methods disagree on it if two put it in opposite orders, each by more than any stated margin, and it's otherwise too close to tell if one is within that margin. Signs are counted likewise. A percentage is null where the mean size is within the margin. Agreement between methods doesn't show that they're right.", "quantities": [{"quantity": "binding of the last atom, against a lone adatom, in eV", "methods_and_checks": ["Slab DFT in our DFT code, on the lowest flat and heaped clusters that a search with learned potentials and DFT found. Each semilocal method relaxed those, and any hybrid's or VASP's values are single points. A positive binding is a gain. One that breaks or much stretches a bond of the slab counts as reacted, and is used only where no other was found, or where most clusters react. A cluster is heaped if an atom sits on top of others, or stands over 1.2 Å above one and clearly further from the slab, so an upright one counts. Any other is called flat, and can be tilted, puckered or even three-dimensional. Either may be a saddle. This method missed our own marks against measurements. In r²SCAN+rVV10, dimers' binding on metals had a median error of 47% (0.09 eV; always guessing the measured median gives 34%), too strong in 6 of 14, with the right sign in 10 of 11 changes over 0.1 eV. Lone atoms' binding, nearly all on metals, had a median error of 26% (0.53 eV; always guessing the measured median gives 15%), too strong in 21 of 26, with the right sign in 48 of 62 changes over 0.1 eV. Whether the flat cluster of six is the lower gave the observed wetting in 50 of 59 pairs, and wrongly said 'wets' in 9 and 'does not wet' in 0, while guessing that metals alone are wetted gets 50. No nitride, silica or passivated face was among these. The search can miss a form's lowest cluster, and the slab, its mesh or a sheet's cell can be too small. A search of twice the effort from another seed, on 25 random pairs whose surface mostly stays intact, ended over 0.1 eV lower for 8 of 129 structures and as much higher for 1 (by at most 1.2 eV, or 11% of that one's binding against free atoms). It found 6 forms that the first hadn't, and missed 3. With a denser mesh (and a metal one layer thicker) or a wider sheet, the binding per atom of 12 clusters of four against free atoms moved by at most 0.09 eV (2%). Heaped less flat moved by at most 0.11 eV (10% of its mean size), but for one case whose new search missed the lowest heap, by 2.0 eV."], "members": [{"member": "2 atoms", "r²SCAN+rVV10": 0.23, "PBEsol": 0.07, "rev-vdW-DF2": 0.1}, {"member": "3 atoms", "r²SCAN+rVV10": 1.3, "PBEsol": 0.92, "rev-vdW-DF2": 0.8}, {"member": "4 atoms", "r²SCAN+rVV10": 1.42, "PBEsol": 1.1, "rev-vdW-DF2": 1.13}, {"member": "5 atoms", "note": "Its own record lists doubts.", "r²SCAN+rVV10": 1.9, "PBEsol": 1.91, "rev-vdW-DF2": 1.6}, {"member": "6 atoms", "note": "Its own record lists doubts.", "r²SCAN+rVV10": 2.11, "PBEsol": 1.82, "rev-vdW-DF2": 1.63}], "agreement": {"margin": 0.05, "all methods": {"on_each_member's_sign": {"agree": 5, "disagree": 0}, "on_each_pair's_order": {"agree": 9, "disagree": 1}}, "PBEsol against r²SCAN+rVV10": {"on_each_member's_sign": {"agree": 5, "disagree": 0}, "on_each_pair's_order": {"agree": 9, "disagree": 1}, "mean_difference": -0.228, "mean_absolute_difference_as_percent_of_the_mean_size": 16.7, "mean_absolute_difference_in_changes_between_members_as_percent_of_their_mean_size": 21.6}, "rev-vdW-DF2 against r²SCAN+rVV10": {"on_each_member's_sign": {"agree": 5, "disagree": 0}, "on_each_pair's_order": {"agree": 9, "disagree": 0, "too_close_to_tell": 1}, "mean_difference": -0.34, "mean_absolute_difference_as_percent_of_the_mean_size": 24.4, "mean_absolute_difference_in_changes_between_members_as_percent_of_their_mean_size": 21.3}}}, {"quantity": "energy per atom over the bulk metal, in eV", "methods_and_checks": ["Slab DFT in our DFT code, on the lowest flat and heaped clusters that a search with learned potentials and DFT found. Each semilocal method relaxed those, and any hybrid's or VASP's values are single points. A positive binding is a gain. One that breaks or much stretches a bond of the slab counts as reacted, and is used only where no other was found, or where most clusters react. A cluster is heaped if an atom sits on top of others, or stands over 1.2 Å above one and clearly further from the slab, so an upright one counts. Any other is called flat, and can be tilted, puckered or even three-dimensional. Either may be a saddle. This method missed our own marks against measurements. In r²SCAN+rVV10, dimers' binding on metals had a median error of 47% (0.09 eV; always guessing the measured median gives 34%), too strong in 6 of 14, with the right sign in 10 of 11 changes over 0.1 eV. Lone atoms' binding, nearly all on metals, had a median error of 26% (0.53 eV; always guessing the measured median gives 15%), too strong in 21 of 26, with the right sign in 48 of 62 changes over 0.1 eV. Whether the flat cluster of six is the lower gave the observed wetting in 50 of 59 pairs, and wrongly said 'wets' in 9 and 'does not wet' in 0, while guessing that metals alone are wetted gets 50. No nitride, silica or passivated face was among these. The search can miss a form's lowest cluster, and the slab, its mesh or a sheet's cell can be too small. A search of twice the effort from another seed, on 25 random pairs whose surface mostly stays intact, ended over 0.1 eV lower for 8 of 129 structures and as much higher for 1 (by at most 1.2 eV, or 11% of that one's binding against free atoms). It found 6 forms that the first hadn't, and missed 3. With a denser mesh (and a metal one layer thicker) or a wider sheet, the binding per atom of 12 clusters of four against free atoms moved by at most 0.09 eV (2%). Heaped less flat moved by at most 0.11 eV (10% of its mean size), but for one case whose new search missed the lowest heap, by 2.0 eV."], "members": [{"member": "2 atoms", "r²SCAN+rVV10": 2.61, "PBEsol": 2.51, "rev-vdW-DF2": 2.19}, {"member": "3 atoms", "r²SCAN+rVV10": 2.22, "PBEsol": 2.22, "rev-vdW-DF2": 1.94}, {"member": "4 atoms", "r²SCAN+rVV10": 1.99, "PBEsol": 2.02, "rev-vdW-DF2": 1.73}, {"member": "5 atoms", "note": "Its own record lists doubts.", "r²SCAN+rVV10": 1.76, "PBEsol": 1.74, "rev-vdW-DF2": 1.52}, {"member": "6 atoms", "note": "Its own record lists doubts.", "r²SCAN+rVV10": 1.57, "PBEsol": 1.57, "rev-vdW-DF2": 1.37}], "agreement": {"margin": 0.04, "all methods": {"on_each_member's_sign": {"agree": 5, "disagree": 0}, "on_each_pair's_order": {"agree": 10, "disagree": 0}}, "PBEsol against r²SCAN+rVV10": {"on_each_member's_sign": {"agree": 5, "disagree": 0}, "on_each_pair's_order": {"agree": 10, "disagree": 0}, "mean_difference": -0.018, "mean_absolute_difference_as_percent_of_the_mean_size": 1.5, "mean_absolute_difference_in_changes_between_members_as_percent_of_their_mean_size": 11.0}, "rev-vdW-DF2 against r²SCAN+rVV10": {"on_each_member's_sign": {"agree": 5, "disagree": 0}, "on_each_pair's_order": {"agree": 10, "disagree": 0}, "mean_difference": -0.28, "mean_absolute_difference_as_percent_of_the_mean_size": 13.8, "mean_absolute_difference_in_changes_between_members_as_percent_of_their_mean_size": 18.9}}}, {"quantity": "heaped less flat, for the whole cluster (positive if flat is lower), in eV", "methods_and_checks": ["Slab DFT in our DFT code, on the lowest flat and heaped clusters that a search with learned potentials and DFT found. Each semilocal method relaxed those, and any hybrid's or VASP's values are single points. A positive binding is a gain. One that breaks or much stretches a bond of the slab counts as reacted, and is used only where no other was found, or where most clusters react. A cluster is heaped if an atom sits on top of others, or stands over 1.2 Å above one and clearly further from the slab, so an upright one counts. Any other is called flat, and can be tilted, puckered or even three-dimensional. Either may be a saddle. This method missed our own marks against measurements. In r²SCAN+rVV10, dimers' binding on metals had a median error of 47% (0.09 eV; always guessing the measured median gives 34%), too strong in 6 of 14, with the right sign in 10 of 11 changes over 0.1 eV. Lone atoms' binding, nearly all on metals, had a median error of 26% (0.53 eV; always guessing the measured median gives 15%), too strong in 21 of 26, with the right sign in 48 of 62 changes over 0.1 eV. Whether the flat cluster of six is the lower gave the observed wetting in 50 of 59 pairs, and wrongly said 'wets' in 9 and 'does not wet' in 0, while guessing that metals alone are wetted gets 50. No nitride, silica or passivated face was among these. The search can miss a form's lowest cluster, and the slab, its mesh or a sheet's cell can be too small. A search of twice the effort from another seed, on 25 random pairs whose surface mostly stays intact, ended over 0.1 eV lower for 8 of 129 structures and as much higher for 1 (by at most 1.2 eV, or 11% of that one's binding against free atoms). It found 6 forms that the first hadn't, and missed 3. With a denser mesh (and a metal one layer thicker) or a wider sheet, the binding per atom of 12 clusters of four against free atoms moved by at most 0.09 eV (2%). Heaped less flat moved by at most 0.11 eV (10% of its mean size), but for one case whose new search missed the lowest heap, by 2.0 eV."], "members": [{"member": "3 atoms", "r²SCAN+rVV10": -0.31, "PBEsol": 0.02, "rev-vdW-DF2": -0.05}, {"member": "4 atoms", "r²SCAN+rVV10": 0.14, "PBEsol": -0.06, "rev-vdW-DF2": 0.12}, {"member": "5 atoms", "note": "Its own record lists doubts.", "r²SCAN+rVV10": 0.14, "PBEsol": -0.3, "rev-vdW-DF2": -0.03}, {"member": "6 atoms", "note": "Its own record lists doubts.", "r²SCAN+rVV10": -0.79, "PBEsol": -0.87, "rev-vdW-DF2": -0.45}], "agreement": {"margin": 0.05, "all methods": {"on_each_member's_sign": {"agree": 1, "disagree": 2, "too_close_to_tell": 1}, "on_each_pair's_order": {"agree": 3, "disagree": 2, "too_close_to_tell": 1}}, "PBEsol against r²SCAN+rVV10": {"on_each_member's_sign": {"agree": 1, "disagree": 2, "too_close_to_tell": 1}, "on_each_pair's_order": {"agree": 3, "disagree": 2, "too_close_to_tell": 1}, "mean_difference": -0.0975, "mean_absolute_difference_as_percent_of_the_mean_size": 76.1, "mean_absolute_difference_in_changes_between_members_as_percent_of_their_mean_size": 75.0}, "rev-vdW-DF2 against r²SCAN+rVV10": {"on_each_member's_sign": {"agree": 2, "disagree": 0, "too_close_to_tell": 2}, "on_each_pair's_order": {"agree": 4, "disagree": 0, "too_close_to_tell": 2}, "mean_difference": 0.103, "mean_absolute_difference_as_percent_of_the_mean_size": 57.2, "mean_absolute_difference_in_changes_between_members_as_percent_of_their_mean_size": 55.9}}}]}